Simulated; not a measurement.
{"series": "The 180° wall on (100), with the tetragonal pattern reversed and the polar layers in register, moving so that the threefold oxygens pass through the cations' plane, into the next tetrahedron along c, with a vacancy of O, neutral, at (0.25, 0.25, 0.25) of the non-polar parent's cell, in a supercell of 192 sites", "what_changes": "the crystal", "about": "These values are gathered from the members' own records, and the series may have further members that aren't given here. A pair of members is compared in the methods that have both. The methods disagree on it if two put it in opposite orders, each by more than any stated margin, and it's otherwise too close to tell if one is within that margin. Signs are counted likewise. A percentage is null where the mean size is within the margin. Agreement between methods doesn't show that they're right.", "quantities": [{"quantity": "the defect's binding energy to the wall, in eV", "methods_and_checks": ["Plane-wave PAW DFT at 0 K in the DFT code. The structures are r²SCAN+rVV10's, and the other methods are single points on those, scaled to their own lattices. No measured binding energy was found. In cells of 1.5 to 2.25 times the area, those of 54 cases in wurtzites changed on average by 7% of their mean size (one more took another form), three in PbTiO₃ by 27% and nine in HfO₂ by 23%."], "members": [{"member": "HfO₂", "r²SCAN+rVV10": 0.093, "r²SCAN": 0.096, "PBEsol": 0.104, "LDA": 0.107, "HSE06": 0.099}, {"member": "Hf₀.₅Zr₀.₅O₂ (ordered, in planes that alternate along c)", "r²SCAN+rVV10": 0.095, "r²SCAN": 0.099, "PBEsol": 0.105, "LDA": 0.105, "HSE06": 0.102}, {"member": "ZrO₂", "r²SCAN+rVV10": 0.108, "r²SCAN": 0.113, "PBEsol": 0.119, "LDA": 0.119, "HSE06": 0.118}], "agreement": {"margin": 0.02, "all methods": {"on_each_member's_sign": {"agree": 3, "disagree": 0}, "on_each_pair's_order": {"agree": 0, "disagree": 0, "too_close_to_tell": 3}}, "r²SCAN against r²SCAN+rVV10": {"on_each_member's_sign": {"agree": 3, "disagree": 0}, "on_each_pair's_order": {"agree": 0, "disagree": 0, "too_close_to_tell": 3}, "mean_difference": 0.004, "mean_absolute_difference_as_percent_of_the_mean_size": 4.1, "mean_absolute_difference_in_changes_between_members_as_percent_of_their_mean_size": null}, "PBEsol against r²SCAN+rVV10": {"on_each_member's_sign": {"agree": 3, "disagree": 0}, "on_each_pair's_order": {"agree": 0, "disagree": 0, "too_close_to_tell": 3}, "mean_difference": 0.0107, "mean_absolute_difference_as_percent_of_the_mean_size": 10.8, "mean_absolute_difference_in_changes_between_members_as_percent_of_their_mean_size": null}, "LDA against r²SCAN+rVV10": {"on_each_member's_sign": {"agree": 3, "disagree": 0}, "on_each_pair's_order": {"agree": 0, "disagree": 0, "too_close_to_tell": 3}, "mean_difference": 0.0117, "mean_absolute_difference_as_percent_of_the_mean_size": 11.8, "mean_absolute_difference_in_changes_between_members_as_percent_of_their_mean_size": null}, "HSE06 against r²SCAN+rVV10": {"on_each_member's_sign": {"agree": 3, "disagree": 0}, "on_each_pair's_order": {"agree": 0, "disagree": 0, "too_close_to_tell": 3}, "mean_difference": 0.00767, "mean_absolute_difference_as_percent_of_the_mean_size": 7.8, "mean_absolute_difference_in_changes_between_members_as_percent_of_their_mean_size": null}}}, {"quantity": "the barrier of the step through the defect, as the mean of its two directions, less the clean wall's, in eV", "methods_and_checks": ["Plane-wave PAW DFT at 0 K in the DFT code. The structures are r²SCAN+rVV10's, and the other methods are single points on those, scaled to their own lattices. These barriers are for a periodic cell, and none has been checked against a measurement. In AlN eight defects' effects on one changed by 100% of their mean size, on average, in a cell of twice the area."], "members": [{"member": "HfO₂", "r²SCAN+rVV10": 0.061, "r²SCAN": 0.056, "PBEsol": 0.047, "LDA": 0.046, "HSE06": 0.052}, {"member": "Hf₀.₅Zr₀.₅O₂ (ordered, in planes that alternate along c)", "r²SCAN+rVV10": 0.016, "r²SCAN": 0.011, "PBEsol": 0.01, "LDA": 0.005, "HSE06": 0.019}, {"member": "ZrO₂", "r²SCAN+rVV10": 0.041, "r²SCAN": 0.04, "PBEsol": 0.034, "LDA": 0.033, "HSE06": 0.043}], "agreement": {"margin": 0.02, "all methods": {"on_each_member's_sign": {"agree": 2, "disagree": 0, "too_close_to_tell": 1}, "on_each_pair's_order": {"agree": 2, "disagree": 0, "too_close_to_tell": 1}}, "r²SCAN against r²SCAN+rVV10": {"on_each_member's_sign": {"agree": 2, "disagree": 0, "too_close_to_tell": 1}, "on_each_pair's_order": {"agree": 2, "disagree": 0, "too_close_to_tell": 1}, "mean_difference": -0.00367, "mean_absolute_difference_as_percent_of_the_mean_size": 9.3, "mean_absolute_difference_in_changes_between_members_as_percent_of_their_mean_size": 8.9}, "PBEsol against r²SCAN+rVV10": {"on_each_member's_sign": {"agree": 2, "disagree": 0, "too_close_to_tell": 1}, "on_each_pair's_order": {"agree": 2, "disagree": 0, "too_close_to_tell": 1}, "mean_difference": -0.009, "mean_absolute_difference_as_percent_of_the_mean_size": 22.9, "mean_absolute_difference_in_changes_between_members_as_percent_of_their_mean_size": 17.8}, "LDA against r²SCAN+rVV10": {"on_each_member's_sign": {"agree": 2, "disagree": 0, "too_close_to_tell": 1}, "on_each_pair's_order": {"agree": 2, "disagree": 0, "too_close_to_tell": 1}, "mean_difference": -0.0113, "mean_absolute_difference_as_percent_of_the_mean_size": 28.8, "mean_absolute_difference_in_changes_between_members_as_percent_of_their_mean_size": 15.6}, "HSE06 against r²SCAN+rVV10": {"on_each_member's_sign": {"agree": 2, "disagree": 0, "too_close_to_tell": 1}, "on_each_pair's_order": {"agree": 2, "disagree": 0, "too_close_to_tell": 1}, "mean_difference": -0.00133, "mean_absolute_difference_as_percent_of_the_mean_size": 11.9, "mean_absolute_difference_in_changes_between_members_as_percent_of_their_mean_size": 26.7}}}, {"quantity": "the highest climb to pass the defect, in the harder direction, less the clean wall's barrier, in eV", "methods_and_checks": ["Plane-wave PAW DFT at 0 K in the DFT code. The structures are r²SCAN+rVV10's, and the other methods are single points on those, scaled to their own lattices. These barriers are for a periodic cell, and none has been checked against a measurement. In AlN eight defects' effects on one changed by 100% of their mean size, on average, in a cell of twice the area."], "members": [{"member": "HfO₂", "r²SCAN+rVV10": 0.146, "r²SCAN": 0.136, "PBEsol": 0.129, "LDA": 0.133, "HSE06": 0.131}, {"member": "Hf₀.₅Zr₀.₅O₂ (ordered, in planes that alternate along c)", "r²SCAN+rVV10": 0.123, "r²SCAN": 0.125, "PBEsol": 0.137, "LDA": 0.142, "HSE06": 0.126}, {"member": "ZrO₂", "r²SCAN+rVV10": 0.112, "r²SCAN": 0.118, "PBEsol": 0.122, "LDA": 0.121, "HSE06": 0.122}], "agreement": {"margin": 0.02, "all methods": {"on_each_member's_sign": {"agree": 3, "disagree": 0}, "on_each_pair's_order": {"agree": 0, "disagree": 0, "too_close_to_tell": 3}}, "r²SCAN against r²SCAN+rVV10": {"on_each_member's_sign": {"agree": 3, "disagree": 0}, "on_each_pair's_order": {"agree": 0, "disagree": 0, "too_close_to_tell": 3}, "mean_difference": -0.000667, "mean_absolute_difference_as_percent_of_the_mean_size": 4.7, "mean_absolute_difference_in_changes_between_members_as_percent_of_their_mean_size": 47.1}, "PBEsol against r²SCAN+rVV10": {"on_each_member's_sign": {"agree": 3, "disagree": 0}, "on_each_pair's_order": {"agree": 0, "disagree": 0, "too_close_to_tell": 3}, "mean_difference": 0.00233, "mean_absolute_difference_as_percent_of_the_mean_size": 10.8, "mean_absolute_difference_in_changes_between_members_as_percent_of_their_mean_size": 91.2}, "LDA against r²SCAN+rVV10": {"on_each_member's_sign": {"agree": 3, "disagree": 0}, "on_each_pair's_order": {"agree": 0, "disagree": 0, "too_close_to_tell": 3}, "mean_difference": 0.005, "mean_absolute_difference_as_percent_of_the_mean_size": 10.8, "mean_absolute_difference_in_changes_between_members_as_percent_of_their_mean_size": 94.1}, "HSE06 against r²SCAN+rVV10": {"on_each_member's_sign": {"agree": 3, "disagree": 0}, "on_each_pair's_order": {"agree": 0, "disagree": 0, "too_close_to_tell": 3}, "mean_difference": -0.000667, "mean_absolute_difference_as_percent_of_the_mean_size": 7.3, "mean_absolute_difference_in_changes_between_members_as_percent_of_their_mean_size": 73.5}}}]}